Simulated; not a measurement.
{"formula": "ZrRu3Ga2", "space_group": "P-3m1", "property": "Bader charges", "method": {"name": "r²SCAN, with Bader's analysis of the density", "program": "our DFT code", "known_error": "In our tests on over 100 crystals, our DFT code's and VASP's mean charges of an element differed by 0.01 e in the median, and by about 0.3 e at most, in perchlorates, where our DFT code's match a calculation with all the electrons."}, "notes": ["Sites are numbered by element in the order of the structure's list, and are given only where an element's atoms differ by 0.05 e or more.", "A Bader charge is not an oxidation state: in a salt it's usually smaller, and in an alloy it also counts how the atoms share the space.", "Our own script averages the atoms' charges, and gives any maximum of the density on a bond between two like atoms of a non-metal or metalloid to those atoms.", "Electrons between the atoms, as in an electride, count as an atom's unless the density has a maximum there."], "structure": {"cell": {"a": 4.395, "c": 5.274}, "sites": [["Zr", "1a", 0, 0, 0], ["Ru", "1b", 0, 0, 0.5], ["Ru", "2d", "1/3", "2/3", 0.1916], ["Ga", "2d", "1/3", "2/3", 0.6834]], "relaxed_in": "r²SCAN", "starting_structure": "a guess, made by putting other elements into another crystal's structure, and relaxing or resizing it with learned potentials"}, "values": {"mean_charges_e": {"Zr": 1.63, "Ru": -0.75, "Ga": 0.31}, "charges_of_unlike_sites_e": {"Ru1": -0.64, "Ru2": -0.8}, "mean_basin_volumes_Å3": {"Zr": 11.7, "Ru": 17.4, "Ga": 12.2}}, "ground_state": {"method": "r²SCAN", "program": "our DFT code", "energy_above_hull_meV_per_atom": 0, "magnetic_order": "none"}, "run_times": {"this_property": ["Our DFT code, r²SCAN single point with Bader charges (6 atoms, 1,152 k-points): 19 s on 4 vCPUs (AMD EPYC)."]}}